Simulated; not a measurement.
{"formula": "RbY(SO4)2", "space_group": "P2/c", "property": "effective masses", "method": {"name": "r²SCAN without spin–orbit coupling or phonons, as the bare bands' conductivity masses, averaged over each edge's carriers at 300 K", "program": "The DFT code and BoltzTraP2 26.3.1"}, "notes": ["A carrier's mass is the harmonic mean over directions.", "The distance to the next band is the least at one k-point, among the states within 0.1 eV of the edge.", "Values are capped at 50 mₑ. A heavier mass is only rough, and the interpolation's noise can make it far too light.", "Coordinates of k are in the reciprocal axes of the conventional cell.", "The remaining notes are on the crystal's structure and ground state.", "The gap in r²SCAN is typically 20 to 30% too narrow, by our tests."], "caution": "Some of these results are doubtful; see the notes after them.", "structure": {"cell": {"a": 8.809, "b": 5.151, "c": 7.686, "beta": 95.67}, "sites": [["Rb", "2e", 0, 0.19, 0.25], ["Y", "2f", 0.5, 0.1064, 0.25], ["S", "4g", 0.2831, 0.319, 0.8421], ["O", "4g", 0.1421, 0.3125, 0.9234], ["O", "4g", 0.2777, 0.1497, 0.685], ["O", "4g", 0.3225, 0.4119, 0.2965], ["O", "4g", 0.4166, 0.2075, 0.9579]], "relaxed_in": "r²SCAN", "starting_structure": "a guess, made by putting other elements into another crystal's structure, and relaxing or resizing it with learned potentials"}, "values": {"electron_mass_mₑ": 9.9, "electron_masses_by_direction_mₑ": {"along b": 3.8, "along c": 27, "normal to the bc plane": "over 50"}, "electron_density_of_states_mass_mₑ": 13, "effective_density_of_conduction_states_at_300_K_per_cm3": 1.2e+21, "conduction_bottom_at": "Γ", "distance_to_the_next_conduction_band_eV": 0.0, "hole_mass_mₑ": 15, "hole_masses_by_direction_mₑ": {"along c": 7.0, "along b": 28, "normal to the bc plane": "over 50"}, "hole_density_of_states_mass_mₑ": 15, "effective_density_of_valence_states_at_300_K_per_cm3": 1.4e+21, "valence_top_at": "zone-boundary point k = (0.5, 0, 0)", "distance_to_the_next_valence_band_eV": 0.0}, "ground_state": {"method": "r²SCAN", "program": "dft", "energy_above_hull_meV_per_atom": 0, "magnetic_order": "none"}, "notes_on_the_results": {"notes": ["The conduction band comes within 0.02 eV of its bottom at the zone-boundary point k = (0.5, 0, 0) too.", "Electrons, whose edge lies at Γ: 3.82 mₑ along b, 27.1 along c and 300 normal to the bc plane, with a harmonic mean of 9.94. Their band comes within 0.02 eV of that edge at the zone-boundary point k = (0.5, 0, 0), where the gap counts as direct. Their density-of-states mass, with all bands and valleys, is 13.3 mₑ. At the edge's own wavevector, the next band lies 0.06 eV higher. Among the states within 0.1 eV of the edge, that vertical distance falls to zero.", "Holes, whose edge lies at the zone-boundary point k = (0.5, 0, 0): 7.05 mₑ along c, 27.5 along b and 51 normal to the bc plane, with a harmonic mean of 15.2. Their density-of-states mass, with all bands and valleys, is 14.8 mₑ. At the edge's own wavevector, the next band lies 0.05 eV lower. Among the states within 0.1 eV of the edge, that vertical distance falls to zero."], "on_the_method": {"known_error": "We have no test on bands as narrow as its electrons' and holes', whose masses depend strongly on the functional, and whose real carriers often hop as small polarons."}}, "run_times": {"this_property": ["r²SCAN single point with band energies, 5 runs (24 atoms, 32 k-points): from 14 s (bands at 52 k-points) to 49 s (bands at 320 k-points) on 16 vCPUs (Intel Xeon), summing to 2.3 min.", "r²SCAN single point with band energies (24 atoms, 32 k-points, bands at 2 k-points): 25 s on 4 vCPUs (Intel Xeon).", "BoltzTraP2, band interpolation and Boltzmann transport (24 atoms, 11 bands, 379 irreducible k-points): 5 s on 4 vCPUs (AMD EPYC).", "Together these used 39 vCPU-minutes."]}}